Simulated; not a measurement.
{"material": "Im-3m Mo(100) on P4/nmm AgLaOS(001)", "family": "metals on semiconductors and insulators", "design": {"substrate": "AgLaOS", "film": "Mo", "fit": 1}, "method": "One abrupt interface between two stoichiometric slabs in vacuum, at 0 K, with the film strained to the substrate. Indices are on the axes of each space group's standard setting. Each crystal was relaxed beforehand in r²SCAN+rVV10 in VASP. The learned potential PET-MAD ranked its faces and endings, and with D3 chose the arrangement, and but for magnetic metals and some other magnets set the film's thinning and inner displacements and each slab's far face, which DFT holds as they are. r²SCAN+rVV10 in our DFT code (PAW, 480 eV, dipole correction) relaxed up to 6 Å on each side of the interface, and the same atoms of each slab alone, for up to three pairs of endings. The values are those of the pair with the highest work of separation less the cost of its two cuts, which is the potential's less what the bare slabs gain in DFT. Band edges are those of the unstrained bulk crystals in HSE06, plus any spin–orbit shift from r²SCAN in VASP, lined up by the atoms' potentials in each slab's middle, and followed to the interface along any field there.", "check_against_measurements": {"summary": "The barriers were compared with published measurements on 249 pairs, whatever face was measured and with a pair's two barriers related by its measured gap, and were 0.45 eV off for electrons and 0.53 for holes (root mean square), with the largest misses on wide gaps. Their differences between two substrates under one metal beat predicting none, though for electrons only narrowly without the gaps of over 5 eV, but those between two metals on one substrate didn't: they were 0.44 eV off against 0.38, though 70% of those measured at 0.2 eV or more had the right sign. The works were compared with those of 62 pairs, mostly from liquid drops on ceramics or glass and then raised by 28% (the median by which the solid metals' calculated surface energies exceed their liquids' measured surface tensions), and were 0.76 J/m² too high on average, most of all on nitrides, SiC and diamond, and their differences were worse than predicting none (1.04 against 0.54 J/m²). The dipole is unchecked. Where two metals' barriers were calculated to differ by 0.65 eV or more, the measured difference was typically a third of that, so a ranking of metals is the calculation's, and may not hold in real contacts. The 25 electron barriers that were calculated at 0.6 eV or less, with 1.5 eV or more for holes, were 0.5 eV too low on average. About a fifth of the library was added after this comparison: most of its magnets, ordered alloys and semimetals, every crystal of over 24 atoms, and those with Pr, Nd or a noble gas. Eleven electron barriers with those metals, seven of them Cr's, were then 0.77 eV off, or 0.43 without Cr on BN, which was 2.2 eV too low. Three more were stopped unfinished.", "properties": {"electron barrier": {"bar": "missed, with an error in a change of substrate of 0.63 eV, against a bar of 0.40 and 1.31 for predicting no change", "least_change_taken_as_resolved": "0.65 eV"}, "hole barrier": {"bar": "missed, with an error in a change of substrate of 0.80 eV, against a bar of 0.40 and 1.71 for predicting no change", "least_change_taken_as_resolved": "0.8 eV"}}, "failed": {"a barrier's change between two metals on one substrate": "an error of 0.44 eV, against a bar of 0.40 and 0.38 for predicting no change", "work of separation": "an error in a change of 1.04 J/m², against a bar of 0.45 and 0.54 for predicting no change"}}, "known_limit": "Against measurements of liquid metals on crystals with a gap, this method's works of separation did worse than predicting no change. They are those of ideal, clean faces, and can be many times the measured ones, above all on diamond, SiC and nitrides.", "warnings": ["Nothing tests how far the two crystals would react in time, or whether this interface could be grown. Other faces, endings or oxygen contents can give very different values."], "caution": "Some of these results are doubtful; see the notes after them.", "substrate": {"formula": "AgLaOS", "space_group": "P4/nmm", "lattice_lengths_A": [4.052, 4.052, 9.009], "face": "(001)", "cells_in_the_ending": 1, "outer_planes_before_relaxing": "Ag, S at 1.7 Å (the cut goes through a plane of Ag₂, and leaves it partly filled, with Ag)", "on_the_relaxed_bare_face": "each element's outermost atom lies at a depth of 0.0 Å for Ag, 0.6 Å for S, 3.0 Å for La and 4.2 Å for O", "hse06_gap_eV": 2.39, "r2scan_rvv10_gap_without_spin_orbit_coupling_eV": 1.77, "spin_orbit_coupling_included": true, "bare_ionisation_energy_eV": 5.66, "bare_electron_affinity_eV": 3.27}, "film": {"formula": "Mo", "space_group": "Im-3m", "lattice_lengths_A": [3.149, 3.149, 3.149], "face": "(100)", "cells_in_the_ending": 1, "outer_planes_before_relaxing": "Mo, Mo at 1.6 Å", "note": "The lattice lengths are the unstrained crystal's, and the bare levels the strained film's.", "bare_work_function_eV": 3.87}, "fit": "8 cells of Mo(100) on 5 of AgLaOS(001), with [011] along [120], in 82.1 Å² and 144 atoms; the film is strained by +1.7% and +1.7% in the plane and −1.0% along its normal", "values": {"electron_barrier_eV": 0.11, "hole_barrier_eV": 2.28, "work_of_separation_J_per_m2": 2.86, "shortest_distance_across_A": 2.45, "interface_dipole_eV": 0.49}, "standard_errors": {"electron_barrier_eV": 0.2, "hole_barrier_eV": 0.2, "interface_dipole_eV": 0.2}, "definitions": {"electron_barrier_eV": "The substrate's conduction edge less the Fermi level.", "hole_barrier_eV": "The Fermi level less the substrate's valence edge.", "work_of_separation_J_per_m2": "The energy to part the interface into two relaxed slabs, with the film still strained.", "shortest_distance_across_A": "The shortest distance between an atom of the substrate and one of the film.", "interface_dipole_eV": "How far joining raises the film's levels against the substrate's, from where a common vacuum level puts them.", "standard_errors": "Rough allowances for tied endings, a field in a slab, charge in r²SCAN's bands or a semimetal's gap on the k-mesh. They aren't statistical, and leave out the method's own error."}, "search": ["the learned potential PET-MAD, with D3's dispersion, relaxed 32 placings, and has a work of separation of 2.92 J/m² for this one", "AgLaOS ends, before relaxing and in one cell of its face, in Ag, S at 1.7 Å (the cut goes through a plane of Ag₂, and leaves it partly filled, with Ag)"], "other_endings": [], "bonding": "shortest distance across 2.45 Å (Mo–S, the film's atom first); contacts within 1.17 times their covalent radii and 0.7 Å of both atoms' shortest: Mo–S 15.8 per nm² at 2.45–3.02 Å, Mo–Ag 28.0 per nm² at 2.71–3.22 Å", "structure": {"cell_A": [[4.052, 8.104, 0.0], [-8.104, 4.052, 0.0], [0.0, 0.0, 43.2]], "symbols": "Ag S La O O La S Ag Ag S La O O La S Ag Ag S La O O La S Ag Ag S La O O La S Ag Ag S La O O La S Ag Ag S La O O La S Ag Ag S La O O La S Ag Ag S La O O La S Ag Ag S La O O La S Ag Ag S La O O La S Ag Mo Mo Mo Mo Mo Mo Mo Mo Mo Mo Mo Mo Mo Mo Mo Mo Mo Mo Mo Mo Mo Mo Mo Mo Mo Mo Mo Mo Mo Mo Mo Mo Mo Mo Mo Mo Mo Mo Mo Mo Mo Mo Mo Mo Mo Mo Mo Mo Mo Mo Mo Mo Mo Mo Mo Mo Mo Mo Mo Mo Mo Mo Mo Mo", "substrate_atoms": 80, "positions_from_the_learned_potential_A": [[-4.05, 4.05, 6.88], [-4.06, 6.07, 8.09], [-2.03, 4.05, 9.73], [-4.05, 4.05, 10.92], [-2.03, 6.08, 10.95], [-4.05, 6.08, 12.18], [-2.03, 4.05, 13.72], [-4.05, 4.05, 15.45], [-2.03, 6.08, 15.45], [-4.05, 6.08, 17.19], [-2.03, 4.05, 18.73], [-4.05, 4.01, 20.06], [-2.02, 6.06, 19.95], [-4.08, 6.13, 21.08], [-1.92, 2.82, 24.33], [-3.26, 5.67, 24.0], [-4.05, 8.1, 6.88], [-4.06, 10.12, 8.09], [-2.03, 8.1, 9.73], [-4.05, 8.1, 10.92], [-2.03, 10.13, 10.95], [-4.05, 10.13, 12.18], [-2.03, 8.1, 13.72], [-4.05, 8.1, 15.45], [-2.03, 10.13, 15.45], [-4.05, 10.13, 17.19], [-2.03, 8.1, 18.73], [-4.02, 8.12, 19.86], [-2.0, 10.13, 20.06], [-4.07, 10.11, 21.11], [-2.12, 7.57, 22.96], [-4.22, 8.9, 24.09], [-4.05, 12.15, 6.88], [-0.01, 2.02, 8.09], [-6.08, 4.05, 9.73], [4.05, 8.1, 10.92], [-6.08, 6.08, 10.95], [-0.0, 2.03, 12.18], [-6.08, 4.05, 13.72], [0.0, 0.0, 15.45], [-6.08, 6.08, 15.45], [-0.0, 2.03, 17.19], [-6.08, 4.05, 18.73], [0.0, 0.02, 20.01], [-6.11, 6.04, 19.9], [0.05, 2.05, 21.2], [-1.05, 10.03, 24.37], [-6.05, 4.97, 23.9], [0.0, 4.05, 6.88], [-0.01, 6.07, 8.09], [2.02, 4.05, 9.73], [-0.0, 4.05, 10.92], [2.03, 6.08, 10.95], [-0.0, 6.08, 12.18], [2.03, 4.05, 13.72], [-0.0, 4.05, 15.45], [2.03, 6.08, 15.45], [-0.0, 6.08, 17.19], [2.03, 4.05, 18.73], [-0.04, 4.04, 19.97], [2.02, 6.13, 19.91], [0.01, 6.08, 21.22], [-5.96, 8.17, 22.22], [1.0, 3.81, 24.24], [0.0, 8.1, 6.88], [-0.01, 10.12, 8.09], [2.02, 8.1, 9.73], [-0.0, 8.1, 10.92], [-2.03, 2.03, 10.95], [-4.05, 2.03, 12.18], [2.03, 8.1, 13.72], [-0.0, 8.1, 15.45], [-2.03, 2.03, 15.45], [-4.05, 2.03, 17.19], [2.03, 8.1, 18.73], [0.01, 8.12, 20.05], [-2.03, 2.02, 20.13], [-0.0, 10.08, 21.28], [1.27, 7.52, 23.54], [3.66, 7.81, 23.74], [-0.01, 6.87, 36.32], [-2.03, 7.88, 35.01], [-0.01, 6.87, 33.36], [-2.04, 7.88, 31.85], [-0.01, 6.86, 30.25], [-2.06, 7.87, 28.74], [-0.03, 6.88, 27.1], [-1.92, 7.96, 25.57], [-2.03, 2.82, 36.32], [-4.06, 3.83, 35.01], [-2.04, 2.82, 33.36], [-4.06, 3.83, 31.85], [-2.03, 2.82, 30.27], [-4.07, 3.85, 28.76], [-2.03, 2.8, 27.21], [-3.97, 3.65, 25.68], [1.01, 3.83, 36.32], [-1.02, 4.84, 35.01], [1.0, 3.83, 33.36], [-1.02, 4.84, 31.85], [1.01, 3.83, 30.25], [-1.02, 4.85, 28.77], [0.99, 3.83, 27.1], [-1.12, 4.75, 25.79], [-4.06, 8.9, 36.32], [2.02, 5.86, 35.01], [-4.06, 8.9, 33.36], [2.01, 5.85, 31.85], [-4.07, 8.89, 30.24], [2.01, 5.85, 28.72], [-4.04, 8.91, 27.04], [1.87, 6.2, 25.6], [3.03, 7.88, 36.32], [1.0, 8.9, 35.01], [3.03, 7.88, 33.36], [1.0, 8.89, 31.85], [3.03, 7.87, 30.26], [1.0, 8.87, 28.71], [3.01, 7.88, 27.13], [0.93, 9.03, 25.47], [-6.08, 4.85, 36.32], [-0.01, 1.8, 35.01], [-6.09, 4.84, 33.36], [-0.01, 1.8, 31.85], [-6.09, 4.85, 30.27], [0.01, 1.8, 28.77], [-6.08, 4.82, 27.17], [-0.13, 1.79, 25.77], [-3.04, 5.86, 36.32], [-5.07, 6.87, 35.01], [-3.05, 5.86, 33.36], [-5.08, 6.87, 31.85], [-3.05, 5.86, 30.27], [-5.08, 6.89, 28.76], [-3.04, 5.86, 27.16], [-5.06, 6.78, 25.86], [-1.02, 9.91, 36.32], [-3.05, 10.92, 35.01], [-1.02, 9.91, 33.36], [-3.05, 10.92, 31.85], [-1.03, 9.91, 30.27], [-3.07, 10.92, 28.76], [-1.01, 9.86, 27.21], [-2.88, 10.92, 25.76]], "relaxed_positions_A": [[-4.05, 4.05, 6.88], [-4.06, 6.07, 8.09], [-2.03, 4.05, 9.73], [-4.05, 4.05, 10.92], [-2.03, 6.08, 10.95], [-4.05, 6.08, 12.18], [-2.03, 4.05, 13.72], [-4.05, 4.05, 15.45], [-2.03, 6.08, 15.45], [-4.05, 6.08, 17.19], [-2.03, 4.05, 18.73], [-4.05, 4.01, 20.07], [-2.02, 6.06, 19.93], [-4.08, 6.13, 21.1], [-1.85, 2.82, 24.16], [-3.26, 5.7, 24.03], [-4.05, 8.1, 6.88], [-4.06, 10.12, 8.09], [-2.03, 8.1, 9.73], [-4.05, 8.1, 10.92], [-2.03, 10.13, 10.95], [-4.05, 10.13, 12.18], [-2.03, 8.1, 13.72], [-4.05, 8.1, 15.45], [-2.03, 10.13, 15.45], [-4.05, 10.13, 17.19], [-2.03, 8.1, 18.73], [-4.02, 8.12, 19.83], [-2.0, 10.13, 20.05], [-4.07, 10.12, 21.13], [-2.12, 7.59, 22.93], [-4.25, 8.86, 24.09], [-4.05, 12.15, 6.88], [-0.01, 2.02, 8.09], [-6.08, 4.05, 9.73], [4.05, 8.1, 10.92], [-6.08, 6.08, 10.95], [0.0, 2.03, 12.18], [-6.08, 4.05, 13.72], [0.0, 0.0, 15.45], [-6.08, 6.08, 15.45], [0.0, 2.03, 17.19], [-6.08, 4.05, 18.73], [0.01, 0.02, 19.99], [-6.11, 6.03, 19.88], [0.03, 2.05, 21.21], [-1.03, 10.01, 24.33], [-6.01, 4.88, 23.9], [0.0, 4.05, 6.88], [-0.01, 6.07, 8.09], [2.02, 4.05, 9.73], [-0.0, 4.05, 10.92], [2.03, 6.08, 10.95], [0.0, 6.08, 12.18], [2.03, 4.05, 13.72], [0.0, 4.05, 15.45], [2.03, 6.08, 15.45], [0.0, 6.08, 17.19], [2.03, 4.05, 18.73], [-0.06, 4.04, 19.94], [2.02, 6.14, 19.87], [0.01, 6.08, 21.21], [-5.98, 8.16, 22.16], [1.05, 3.87, 24.22], [0.0, 8.1, 6.88], [-0.01, 10.12, 8.09], [2.02, 8.1, 9.73], [-0.0, 8.1, 10.92], [-2.03, 2.03, 10.95], [-4.05, 2.03, 12.18], [2.03, 8.1, 13.72], [0.0, 8.1, 15.45], [-2.03, 2.03, 15.45], [-4.05, 2.03, 17.19], [2.03, 8.1, 18.73], [0.01, 8.12, 20.02], [-2.03, 2.01, 20.11], [-0.0, 10.07, 21.31], [1.27, 7.56, 23.44], [3.66, 7.83, 23.74], [0.01, 6.86, 36.27], [-2.02, 7.88, 34.96], [0.0, 6.86, 33.32], [-2.03, 7.87, 31.81], [0.01, 6.86, 30.2], [-2.05, 7.86, 28.7], [-0.03, 6.85, 27.09], [-1.82, 7.93, 25.55], [-2.02, 2.81, 36.27], [-4.05, 3.82, 34.96], [-2.02, 2.81, 33.32], [-4.05, 3.82, 31.81], [-2.02, 2.81, 30.21], [-4.05, 3.83, 28.72], [-1.99, 2.81, 27.18], [-3.93, 3.62, 25.65], [1.02, 3.83, 36.27], [-1.01, 4.84, 34.96], [1.02, 3.82, 33.32], [-1.01, 4.83, 31.81], [1.02, 3.83, 30.19], [-1.0, 4.85, 28.74], [1.01, 3.84, 27.07], [-1.13, 4.74, 25.71], [-4.04, 8.89, 36.27], [2.03, 5.85, 34.96], [-4.05, 8.89, 33.32], [2.03, 5.85, 31.81], [-4.05, 8.89, 30.17], [2.04, 5.83, 28.69], [-4.05, 8.88, 27.03], [1.88, 6.24, 25.57], [3.05, 7.88, 36.27], [1.02, 8.89, 34.96], [3.04, 7.88, 33.32], [1.01, 8.89, 31.81], [3.04, 7.87, 30.19], [1.02, 8.86, 28.7], [3.05, 7.88, 27.1], [1.0, 9.02, 25.47], [-6.07, 4.84, 36.27], [0.0, 1.8, 34.96], [-6.08, 4.84, 33.32], [0.0, 1.79, 31.81], [-6.07, 4.83, 30.2], [0.03, 1.8, 28.74], [-6.07, 4.82, 27.12], [-0.12, 1.81, 25.72], [-3.03, 5.85, 36.27], [-5.06, 6.86, 34.96], [-3.04, 5.85, 33.32], [-5.06, 6.86, 31.81], [-3.03, 5.85, 30.2], [-5.06, 6.87, 28.73], [-3.05, 5.85, 27.1], [-5.07, 6.75, 25.79], [-1.01, 9.9, 36.27], [-3.04, 10.91, 34.96], [-1.01, 9.9, 33.32], [-3.04, 10.91, 31.81], [-1.02, 9.9, 30.2], [-3.05, 10.9, 28.72], [-0.99, 9.84, 27.15], [-2.89, 10.85, 25.7]], "largest_force_eV_per_A": 0.062}, "notes_on_the_results": {"warnings": ["AgLaOS's bare levels, and so the dipole, are those of its partly filled plane, and may be far from a real surface's. So may the line-up, where the crystals hardly bond.", "The Fermi level has reached r²SCAN's own conduction band, whose carriers hold it back, so the barriers are less sure. The edges are read just behind the relaxed atoms.", "The joined cell has rearranged, moving an atom of Ag in AgLaOS by 2.9 Å, and another search could end elsewhere.", "The crystals have begun to react or mix, and the values include that. These atoms have lost at least half of their shortest bonds to their own crystal, and are bonded to the other: 1 Ag of AgLaOS (from S to Mo).", "Alone, the slab of AgLaOS has rearranged, moving an atom of Ag by 2.9 Å, much as in the joined cell. Its bare levels are that slab's, and the work is measured against it."]}, "run_times": ["structure search with the learned potential PET-MAD and D3 (144 atoms): 393 s on 16 vCPUs (AMD EPYC).", "r²SCAN+rVV10 potentials and edges of a bulk crystal in our DFT code (8 atoms): 13 s on 16 vCPUs (Intel Xeon).", "HSE06 band edges of a bulk crystal in our DFT code (8 atoms): 17 s on 16 vCPUs (Intel Xeon).", "r²SCAN+rVV10 relaxation of a slab in our DFT code, 3 runs (64 to 144 atoms): 38 to 1,151 s each on 16 vCPUs (Intel Xeon).", "r²SCAN+rVV10 single point of a slab in our DFT code (144 atoms): 297 s on 60 vCPUs (Intel Xeon).", "r²SCAN+rVV10 single point of a slab in our DFT code, 2 runs (64 to 80 atoms): 25 to 109 s each on 16 vCPUs (AMD EPYC, Intel Xeon)."]}